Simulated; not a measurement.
{"material": "Fm-3m Co₂FeAl(110) on P4₃2₁2 Cu₂S(100)", "family": "metals on semiconductors and insulators", "design": {"substrate": "Cu2S", "film": "Co2FeAl", "fit": 1}, "method": "One abrupt interface between two stoichiometric slabs in vacuum, at 0 K, with the film strained to the substrate. Indices are on the axes of each space group's standard setting. Each crystal was relaxed beforehand in r²SCAN+rVV10 in VASP. The learned potential PET-MAD ranked its faces and endings, and with D3 chose the arrangement, and but for magnetic metals and some other magnets set the film's thinning and inner displacements and each slab's far face, which DFT holds as they are. r²SCAN+rVV10 in our DFT code (PAW, 480 eV, dipole correction) relaxed up to 6 Å on each side of the interface, and the same atoms of each slab alone, for up to three pairs of endings. The values are those of the pair with the highest work of separation less the cost of its two cuts, which is the potential's less what the bare slabs gain in DFT. Band edges are those of the unstrained bulk crystals in HSE06, plus any spin–orbit shift from r²SCAN in VASP, lined up by the atoms' potentials in each slab's middle, and followed to the interface along any field there.", "check_against_measurements": {"summary": "The barriers were compared with published measurements on 249 pairs, whatever face was measured and with a pair's two barriers related by its measured gap, and were 0.45 eV off for electrons and 0.53 for holes (root mean square), with the largest misses on wide gaps. Their differences between two substrates under one metal beat predicting none, though for electrons only narrowly without the gaps of over 5 eV, but those between two metals on one substrate didn't: they were 0.44 eV off against 0.38, though 70% of those measured at 0.2 eV or more had the right sign. The works were compared with those of 62 pairs, mostly from liquid drops on ceramics or glass and then raised by 28% (the median by which the solid metals' calculated surface energies exceed their liquids' measured surface tensions), and were 0.76 J/m² too high on average, most of all on nitrides, SiC and diamond, and their differences were worse than predicting none (1.04 against 0.54 J/m²). The dipole is unchecked. Where two metals' barriers were calculated to differ by 0.65 eV or more, the measured difference was typically a third of that, so a ranking of metals is the calculation's, and may not hold in real contacts. The 25 electron barriers that were calculated at 0.6 eV or less, with 1.5 eV or more for holes, were 0.5 eV too low on average. About a fifth of the library was added after this comparison: most of its magnets, ordered alloys and semimetals, every crystal of over 24 atoms, and those with Pr, Nd or a noble gas. Eleven electron barriers with those metals, seven of them Cr's, were then 0.77 eV off, or 0.43 without Cr on BN, which was 2.2 eV too low. Three more were stopped unfinished.", "properties": {"electron barrier": {"bar": "missed, with an error in a change of substrate of 0.63 eV, against a bar of 0.40 and 1.31 for predicting no change", "least_change_taken_as_resolved": "0.65 eV"}, "hole barrier": {"bar": "missed, with an error in a change of substrate of 0.80 eV, against a bar of 0.40 and 1.71 for predicting no change", "least_change_taken_as_resolved": "0.8 eV"}}, "failed": {"a barrier's change between two metals on one substrate": "an error of 0.44 eV, against a bar of 0.40 and 0.38 for predicting no change", "work of separation": "an error in a change of 1.04 J/m², against a bar of 0.45 and 0.54 for predicting no change"}}, "known_limit": "Against measurements of liquid metals on crystals with a gap, this method's works of separation did worse than predicting no change. They are those of ideal, clean faces, and can be many times the measured ones, above all on diamond, SiC and nitrides.", "warnings": ["Nothing tests how far the two crystals would react in time, or whether this interface could be grown. Other faces, endings or oxygen contents can give very different values."], "caution": "Some of these results are doubtful; see the notes after them.", "substrate": {"formula": "Cu2S", "space_group": "P4_32_12", "lattice_lengths_A": [3.968, 3.968, 11.116], "face": "(100)", "cells_in_the_ending": 1, "outer_planes_before_relaxing": "Cu, CuS at 0.7 Å, Cu at 2.0 Å, Cu₂S₂ at 2.6 Å (the cut goes through a plane of Cu₂S₂, and leaves it partly filled, with CuS)", "on_the_relaxed_bare_face": "each element's outermost atom lies at a depth of 0.0 Å for S and 0.3 Å for Cu", "hse06_gap_eV": 1.32, "r2scan_rvv10_gap_without_spin_orbit_coupling_eV": 0.51, "spin_orbit_coupling_included": true, "bare_ionisation_energy_eV": 5.88, "bare_electron_affinity_eV": 4.57}, "film": {"formula": "Co2FeAl", "space_group": "Fm-3m", "lattice_lengths_A": [5.644, 5.644, 5.644], "face": "(110)", "cells_in_the_ending": 1, "outer_planes_before_relaxing": "Co₂FeAl, Co₂FeAl at 2.0 Å", "on_the_relaxed_bare_face": "each element's outermost atom lies at a depth of 0.0 Å for Al, 0.1 Å for Co and 0.1 Å for Fe", "note": "The lattice lengths are the unstrained crystal's, and the bare levels the strained film's.", "bare_work_function_eV": 4.85}, "fit": "2 cells of Co₂FeAl(110) on 1 of Cu₂S(100), with [1-10] along [010], in 44.1 Å² and 120 atoms; the film is strained by −0.6% and −1.5% in the plane and +1.1% along its normal", "values": {"electron_barrier_eV": 0.7, "hole_barrier_eV": 0.61, "work_of_separation_J_per_m2": 2.08, "shortest_distance_across_A": 2.15, "interface_dipole_eV": -0.42}, "standard_errors": {"electron_barrier_eV": 0.2, "hole_barrier_eV": 0.2, "interface_dipole_eV": 0.2}, "definitions": {"electron_barrier_eV": "The substrate's conduction edge less the Fermi level.", "hole_barrier_eV": "The Fermi level less the substrate's valence edge.", "work_of_separation_J_per_m2": "The energy to part the interface into two relaxed slabs, with the film still strained.", "shortest_distance_across_A": "The shortest distance between an atom of the substrate and one of the film.", "interface_dipole_eV": "How far joining raises the film's levels against the substrate's, from where a common vacuum level puts them.", "standard_errors": "Rough allowances for tied endings, a field in a slab, charge in r²SCAN's bands or a semimetal's gap on the k-mesh. They aren't statistical, and leave out the method's own error."}, "search": ["the learned potential PET-MAD, with D3's dispersion, relaxed 32 placings, and has a work of separation of 1.98 J/m² for this one", "Cu₂S ends, before relaxing and in one cell of its face, in Cu, CuS at 0.7 Å, Cu at 2.0 Å, Cu₂S₂ at 2.6 Å (the cut goes through a plane of Cu₂S₂, and leaves it partly filled, with CuS)", "Co₂FeAl ends, before relaxing and in one cell of its face, in Co₂FeAl, Co₂FeAl at 2.0 Å", "the potential has no spin, and was given Ni in place of Co and Cr in place of Fe", "in the search, ferromagnetic Co₂FeAl kept its bulk's structure throughout"], "other_endings": [], "bonding": "shortest distance across 2.15 Å (Co–S, the film's atom first); contacts within 1.17 times their covalent radii and 0.7 Å of both atoms' shortest: Co–S 6.8 per nm² at 2.15–2.48 Å, Fe–S 6.8 per nm² at 2.30–2.73 Å, Co–Cu 11.3 per nm² at 2.43–2.63 Å, Al–S 2.3 per nm² at 2.49 Å, Al–Cu 6.8 per nm² at 2.63–2.82 Å, Fe–Cu 4.5 per nm² at 2.65–2.66 Å", "structure": {"cell_A": [[3.968, 0.0, 0.0], [0.0, 11.116, 0.0], [0.0, 0.0, 50.4]], "symbols": "Cu Cu S Cu S Cu Cu S Cu Cu S Cu Cu S Cu Cu S Cu Cu S Cu Cu S Cu Cu S Cu Cu S Cu Cu S Cu Cu S Cu Cu S Cu Cu S Cu Cu S Cu Cu S Cu Cu S Cu Cu S Cu Cu S Cu Cu S Cu Cu S Cu Cu S Cu Cu S Cu S Cu Cu Co Co Fe Al Co Co Fe Al Co Co Fe Al Co Co Fe Al Co Co Fe Al Co Co Fe Al Co Co Fe Al Co Co Fe Al Co Co Fe Al Co Co Fe Al Co Co Fe Al Co Co Fe Al", "substrate_atoms": 72, "positions_from_the_learned_potential_A": [[1.09, 4.65, 8.25], [2.47, 6.88, 8.57], [3.11, 5.2, 7.43], [3.04, 4.66, 9.71], [1.76, 8.56, 9.72], [0.51, 6.67, 10.24], [3.61, 1.92, 10.37], [1.67, 2.6, 9.61], [3.75, 9.27, 10.54], [1.05, 4.15, 11.07], [3.87, 0.06, 11.75], [1.54, 1.72, 11.92], [2.3, 7.59, 11.73], [3.49, 5.53, 11.95], [1.88, 10.22, 12.49], [0.03, 3.75, 13.35], [1.97, 8.34, 13.81], [0.65, 6.48, 13.82], [3.32, 0.92, 13.83], [1.99, 2.78, 13.83], [0.01, 9.26, 14.48], [1.99, 4.64, 15.16], [0.01, 0.0, 15.8], [1.33, 1.86, 15.8], [2.64, 7.42, 15.81], [3.96, 5.56, 15.82], [1.98, 10.19, 16.46], [3.96, 3.7, 17.14], [1.97, 8.34, 17.78], [0.65, 6.48, 17.79], [3.32, 0.92, 17.8], [1.99, 2.78, 17.8], [0.01, 9.26, 18.44], [1.99, 4.64, 19.12], [0.01, 0.0, 19.77], [1.33, 1.86, 19.77], [2.64, 7.42, 19.78], [3.96, 5.56, 19.79], [1.98, 10.19, 20.43], [3.96, 3.7, 21.11], [1.97, 8.34, 21.75], [0.65, 6.48, 21.76], [3.32, 0.92, 21.77], [1.99, 2.78, 21.77], [0.01, 9.26, 22.41], [1.99, 4.64, 23.09], [0.01, 0.0, 23.74], [1.33, 1.86, 23.74], [2.64, 7.42, 23.75], [3.96, 5.56, 23.76], [1.98, 10.19, 24.4], [3.96, 3.7, 25.08], [1.97, 8.34, 25.72], [0.65, 6.48, 25.72], [3.32, 0.92, 25.73], [1.99, 2.78, 25.74], [3.89, 8.6, 26.87], [2.68, 4.85, 26.99], [0.07, 10.89, 27.49], [1.53, 1.49, 27.59], [1.73, 7.32, 29.11], [0.7, 5.64, 27.82], [1.85, 9.58, 28.17], [0.2, 3.6, 28.67], [1.98, 6.03, 30.97], [0.04, 4.98, 30.79], [3.03, 0.45, 29.4], [2.26, 2.55, 29.48], [3.77, 8.78, 29.4], [0.15, 10.77, 31.21], [0.36, 2.43, 30.88], [1.85, 9.29, 30.71], [2.57, 6.53, 42.97], [2.57, 9.31, 42.97], [0.58, 7.92, 42.97], [0.58, 10.7, 42.97], [0.58, 9.31, 40.96], [0.58, 6.53, 40.96], [2.57, 10.7, 40.96], [2.57, 7.92, 40.96], [2.57, 6.53, 38.94], [2.57, 9.31, 38.94], [0.58, 7.92, 38.94], [0.58, 10.7, 38.94], [0.58, 9.31, 36.92], [0.58, 6.53, 36.92], [2.57, 10.7, 36.92], [2.57, 7.92, 36.92], [2.57, 6.53, 34.9], [2.57, 9.31, 34.9], [0.58, 7.92, 34.9], [0.58, 10.7, 34.9], [0.58, 9.31, 32.88], [0.58, 6.53, 32.88], [2.57, 10.7, 32.88], [2.57, 7.92, 32.88], [2.57, 0.97, 42.97], [2.57, 3.75, 42.97], [0.58, 2.36, 42.97], [0.58, 5.14, 42.97], [0.58, 3.75, 40.96], [0.58, 0.97, 40.96], [2.57, 5.14, 40.96], [2.57, 2.36, 40.96], [2.57, 0.97, 38.94], [2.57, 3.75, 38.94], [0.58, 2.36, 38.94], [0.58, 5.14, 38.94], [0.58, 3.75, 36.92], [0.58, 0.97, 36.92], [2.57, 5.14, 36.92], [2.57, 2.36, 36.92], [2.57, 0.97, 34.9], [2.57, 3.75, 34.9], [0.58, 2.36, 34.9], [0.58, 5.14, 34.9], [0.58, 3.75, 32.88], [0.58, 0.97, 32.88], [2.57, 5.14, 32.88], [2.57, 2.36, 32.88]], "relaxed_positions_A": [[1.09, 4.65, 8.25], [2.47, 6.88, 8.57], [3.11, 5.2, 7.43], [3.04, 4.66, 9.71], [1.76, 8.56, 9.72], [0.51, 6.67, 10.24], [3.61, 1.92, 10.37], [1.67, 2.6, 9.61], [3.75, 9.27, 10.54], [1.05, 4.15, 11.07], [3.87, 0.06, 11.75], [1.54, 1.72, 11.92], [2.3, 7.59, 11.73], [3.49, 5.53, 11.95], [1.88, 10.22, 12.49], [0.03, 3.75, 13.35], [1.97, 8.34, 13.81], [0.65, 6.48, 13.82], [3.32, 0.92, 13.83], [1.99, 2.78, 13.83], [0.01, 9.26, 14.48], [1.99, 4.64, 15.16], [0.01, 0.0, 15.8], [1.33, 1.86, 15.8], [2.64, 7.42, 15.81], [3.96, 5.56, 15.82], [1.98, 10.19, 16.46], [3.96, 3.7, 17.14], [1.97, 8.34, 17.78], [0.65, 6.48, 17.79], [3.32, 0.92, 17.8], [1.99, 2.78, 17.8], [0.01, 9.26, 18.44], [1.99, 4.64, 19.12], [0.01, 0.0, 19.77], [1.33, 1.86, 19.77], [2.64, 7.42, 19.78], [3.96, 5.56, 19.79], [1.98, 10.19, 20.43], [3.96, 3.7, 21.11], [1.97, 8.34, 21.75], [0.65, 6.48, 21.76], [3.32, 0.92, 21.77], [1.99, 2.78, 21.77], [0.01, 9.26, 22.41], [1.99, 4.64, 23.09], [0.01, 0.0, 23.74], [1.33, 1.86, 23.74], [2.64, 7.42, 23.75], [3.96, 5.56, 23.76], [1.98, 10.19, 24.4], [3.96, 3.7, 25.08], [1.97, 8.34, 25.72], [0.65, 6.48, 25.72], [3.32, 0.92, 25.73], [1.99, 2.78, 25.74], [3.9, 8.63, 26.81], [2.79, 4.96, 27.01], [0.05, 10.89, 27.49], [1.51, 1.5, 27.56], [1.72, 7.32, 29.17], [0.83, 5.63, 27.87], [1.84, 9.57, 28.14], [0.17, 3.68, 28.79], [2.65, 6.27, 31.02], [0.63, 4.98, 30.91], [2.99, 0.4, 29.38], [2.28, 2.55, 29.45], [3.76, 8.78, 29.37], [0.18, 10.89, 31.22], [0.47, 2.42, 30.93], [1.83, 9.38, 30.67], [2.35, 6.52, 42.96], [2.35, 9.3, 42.96], [0.36, 7.91, 42.96], [0.36, 10.69, 42.96], [0.36, 9.3, 40.94], [0.36, 6.52, 40.94], [2.35, 10.69, 40.94], [2.35, 7.91, 40.94], [2.35, 6.52, 38.92], [2.35, 9.3, 38.92], [0.36, 7.91, 38.92], [0.36, 10.69, 38.92], [0.36, 9.29, 36.9], [0.36, 6.53, 36.9], [2.34, 10.68, 36.91], [2.34, 7.91, 36.9], [2.34, 6.53, 34.84], [2.34, 9.3, 34.86], [0.35, 7.9, 34.85], [0.36, 10.68, 34.93], [0.35, 9.34, 32.84], [0.35, 6.5, 32.85], [2.33, 10.72, 32.9], [2.33, 7.95, 32.83], [2.35, 0.96, 42.96], [2.35, 3.74, 42.96], [0.36, 2.35, 42.96], [0.36, 5.13, 42.96], [0.36, 3.74, 40.94], [0.36, 0.96, 40.94], [2.35, 5.13, 40.94], [2.35, 2.35, 40.94], [2.35, 0.96, 38.92], [2.35, 3.74, 38.92], [0.36, 2.35, 38.92], [0.36, 5.13, 38.92], [0.36, 3.75, 36.93], [0.36, 0.95, 36.92], [2.34, 5.14, 36.91], [2.34, 2.35, 36.93], [2.34, 0.97, 34.9], [2.34, 3.73, 34.92], [0.36, 2.35, 34.96], [0.36, 5.14, 34.92], [0.37, 3.69, 33.0], [0.36, 1.0, 32.98], [2.36, 5.02, 32.93], [2.35, 2.35, 32.82]], "largest_force_eV_per_A": 0.076}, "notes_on_the_results": {"warnings": ["Alone, the slab of Cu₂S carries a field, by which its bare levels were moved 0.18 eV.", "Alone, the slab of Cu₂S has states deep in its gap, as a face that isn't fully reconstructed does. Its bare levels, the dipole and the work may therefore be far from a real surface's, and so may the line-up where the crystals hardly bond.", "The Fermi level has reached r²SCAN's own valence band, whose carriers hold it back, so the barriers are less sure. The edges are read just behind the relaxed atoms.", "The joined cell has rearranged, moving an atom of S in Cu₂S by 2.6 Å, and another search could end elsewhere.", "Alone, the slab of Cu₂S has rearranged, moving an atom of Cu by 2.8 Å. Its bare levels are that slab's, and the work is measured against it."]}, "run_times": ["structure search with the learned potential PET-MAD and D3 (120 atoms): 400 s on 16 vCPUs (AMD EPYC).", "r²SCAN+rVV10 potentials and edges of a bulk crystal in our DFT code (12 atoms): 11 s on 16 vCPUs (Intel Xeon).", "HSE06 band edges of a bulk crystal in our DFT code (12 atoms): 13 s on 16 vCPUs (AMD EPYC).", "r²SCAN+rVV10 relaxation of a slab in our DFT code, 4 runs (48 to 120 atoms): 88 to 3,793 s each on 16 vCPUs (Intel Xeon).", "r²SCAN+rVV10 single point of a slab in our DFT code (120 atoms): 610 s on 60 vCPUs (AMD EPYC).", "r²SCAN+rVV10 single point of a slab in our DFT code, 2 runs (48 to 72 atoms): 94 to 261 s each on 16 vCPUs (Intel Xeon)."]}